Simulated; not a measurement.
{"formula": "TaO2", "space_group": "Pbca", "property": "surface energy and work function", "of": {"face": "(1 1 1)", "termination": "O, with 2 O at 0.16 Å beneath it as cut"}, "method": {"name": "r²SCAN on a slab", "program": "dft"}, "notes": ["The cut breaks 15.4 Ta–O (1.96 to 2.13 Å) bonds per nm², for the two new faces together.", "The slab is bare and stoichiometric. A learned potential (PET-OMat) chose its cut and starting positions, from which r²SCAN relaxed it.", "The values leave out spin–orbit coupling."], "caution": "Some of these results are doubtful; see the notes after them.", "structure": {"cell": {"a": 5.293, "b": 9.224, "c": 5.696}, "sites": [["Ta", "8c", 0.0934, 0.1207, 0.111], ["O", "8c", 0.0707, 0.7417, 0.1083], ["O", "8c", 0.2543, 0.5027, 0.3606]], "relaxed_in": "r²SCAN", "starting_structure": "a guess, made by putting other elements into another crystal's structure, and relaxing or resizing it with learned potentials", "slab": {"atoms": 72, "thickness_A": 10.7, "surface_cell": {"a": 7.78, "b": 10.64, "gamma": 70.2}}}, "values": {"surface_energy_J_per_m2": null, "work_function_eV": null}, "ground_state": {"method": "r²SCAN", "program": "dft", "energy_above_hull_meV_per_atom": 50, "magnetic_order": "none"}, "notes_on_the_results": {"notes": ["More than 3.5 Å below the face, neighbouring atoms move 0.5 Å against each other as the slab relaxes, so it may no longer be a piece of this crystal. So its figures are unreliable, and none is given as a value.", "The remaining notes are on the crystal's structure and ground state.", "Another structure of this formula, in space group I4_1/a, lies 11 meV per atom below the crystal.", "The ground state's bands, in r²SCAN, touch or overlap only slightly, and that functional can close a real gap.", "Spin–orbit coupling takes the ground state's density of states at the Fermi level from 0.05 to 0.01 per eV per atom."], "on_the_method": {"known_error": "None applies, since it gives no value."}}, "run_times": {"this_property": ["The learned potential PET-OMat, first guess at the structure, which DFT may not use (24 atoms): 8 s on 4 vCPUs (AMD EPYC).", "The learned potential PET-OMat, screening and relaxations of candidate slabs, 4 runs: from 13 s (at most 112 atoms) to 7.1 min (at most 112 atoms, 12 faces) on 16 vCPUs, summing to 13 min.", "r²SCAN relaxation in a fixed cell, 5 runs (cell with vacuum): from 1.8 min (72 atoms, 20 k-points, 12 steps) to 14 min (168 atoms, 8 k-points, 16 steps) on 16 vCPUs (AMD EPYC), summing to 34 min.", "r²SCAN single point, 9 runs: from 28 s (24 atoms, 880 k-points) to 5.7 min (168 atoms, 18 k-points, cell with vacuum) on 16 vCPUs (AMD EPYC), summing to 21 min.", "Together these used 18 vCPU-hours.", "These runs were for 5 cuts of its faces together."]}}